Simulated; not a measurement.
{"formula": "MnRu5Al6", "space_group": "Immm", "property": "plasma frequency and Fermi velocity", "method": {"name": "r²SCAN", "program": "The DFT code and BoltzTraP2 26.3.1", "known_error": "In our tests on 28 metals, its plasma frequencies missed the measured ones by 13% in the median and were mostly too high, most of all in the magnets Fe and FeSn, at 1.7 and 2.6 times the measured."}, "notes": ["BoltzTraP2 interpolated the bands from 4069 irreducible k-points. The sums over the Fermi surface are at 300 K, without spin–orbit coupling, averaged over magnetic domains. The plasma frequency is Drude's, unscreened. All electrons are taken to have one mean free path λ, which isn't calculated. Correlations that make electrons heavier are left out.", "These are the figures of the magnetic order that is given, and can change much with that order.", "The remaining notes are on the crystal's structure and ground state.", "r²SCAN can give a metal moments that are too large, or that the real one lacks, and can choose the wrong order."], "structure": {"cell": {"a": 4.214, "b": 6.061, "c": 12.595}, "sites": [["Mn", "2a", 0, 0, 0], ["Ru", "2d", 0.5, 0, 0.5], ["Ru", "4i", 0, 0, 0.3305], ["Ru", "4j", 0.5, 0, 0.152], ["Al", "4h", 0, 0.2261, 0.5], ["Al", "8l", 0, 0.262, 0.1731]], "relaxed_in": "r²SCAN", "starting_structure": "a guess, made by putting other elements into another crystal's structure, and relaxing or resizing it with learned potentials"}, "values": {"plasma_frequency_eV": 3.21, "rms_fermi_velocity_1e5_m_per_s": 4.38, "resistivity_times_mean_free_path_1e-16_ohm_m2": 22.3, "lowest_plasma_frequency_eV": 3.06, "highest_plasma_frequency_eV": 3.33, "resistivity_times_mean_free_path_along_best_axis_1e-16_ohm_m2": 20.5, "resistivity_times_mean_free_path_along_worst_axis_1e-16_ohm_m2": 24.1}, "ground_state": {"method": "r²SCAN", "program": "dft", "energy_above_hull_meV_per_atom": 0, "magnetic_order": "antiferromagnetic"}, "notes_on_the_results": {"notes": ["The plasma frequency is 3.33 eV along a, 3.22 along c and 3.06 along b, with a root mean square of 3.21. On their own k-mesh, these sums have 0.28 states per eV and atom at the Fermi level.", "The resistivity times λ is 20.5 × 10⁻¹⁶ Ω m² along a, 22.7 along c and 24.1 along b, with a harmonic mean of 22.3."]}, "run_times": {"this_property": ["r²SCAN single point with band energies, 23 runs (24 atoms, 256 k-points, spin-polarised): from 47 s (bands at 77 k-points) to 2.1 min (bands at 320 k-points) on 16 vCPUs (AMD EPYC), summing to 31 min.", "BoltzTraP2, band interpolation and Boltzmann transport, 4 runs (24 atoms, 18 bands): from 5 s (77 irreducible k-points) to 15 s (1,459 irreducible k-points) on 4 vCPUs (AMD EPYC), summing to 32 s.", "BoltzTraP2, band interpolation and Boltzmann transport (24 atoms, 18 bands, 4,069 irreducible k-points): 81 s on 32 vCPUs (AMD EPYC).", "Together these used 9.1 vCPU-hours."]}}